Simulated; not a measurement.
{"material": "Pnma Ca₂Sn(001) on P-3m1 CaMg₂N₂(0001)", "family": "junctions of semiconductors and insulators", "design": {"substrate": "CaMg2N2", "film": "Ca2Sn", "fit": 1}, "method": "One abrupt interface between two stoichiometric slabs in vacuum, at 0 K, with the film strained to the substrate. Indices are on the axes of each space group's standard setting. Each crystal was relaxed beforehand in r²SCAN+rVV10 in VASP. The learned potential PET-MAD ranked its faces and endings, and with D3 chose the arrangement, and but for magnetic metals and some other magnets set the film's thinning and inner displacements and each slab's far face, which DFT holds as they are. r²SCAN+rVV10 in our DFT code (PAW, 480 eV, dipole correction) relaxed up to 6 Å on each side of the interface, and the same atoms of each slab alone, for up to three pairs of endings. The values are those of the pair with the highest work of separation less the cost of its two cuts, which is the potential's less what the bare slabs gain in DFT. Band edges are those of the unstrained bulk crystals in HSE06, plus any spin–orbit shift from r²SCAN in VASP, lined up by the atoms' potentials in each slab's middle, and followed to the interface along any field there.", "check_against_measurements": {"summary": "The valence offsets were compared with published measurements on 103 pairs, whatever face was measured, and the conduction offsets on 40, many of them derived from measured gaps. They were 0.91 and 0.93 eV off (root mean square). Half of the valence offsets were within 0.38 eV, but 19 missed by over 1 eV, and the worst by 3.9 eV. Sorted afterwards, those with a face that is said to be made neutral by a partly filled plane, or with a warning of a field, did no better than predicting no change, and those with a gap of over 6 eV were about 1.2 eV off. The work and the dipole are unchecked. About a fifth of the library was added after this comparison: most of its magnets, ordered alloys and semimetals, every crystal of over 24 atoms, and those with Pr, Nd or a noble gas.", "properties": {"valence offset": {"bar": "missed, with a mean error in a change of 0.92 eV, against a bar of 0.35 and 1.76 for predicting no change", "least_change_taken_as_resolved": "0.95 eV"}, "conduction offset": {"bar": "missed, with a mean error in a change of 0.70 eV, against a bar of 0.35 and 1.42 for predicting no change", "least_change_taken_as_resolved": "0.95 eV"}}}, "warnings": ["Nothing tests how far the two crystals would react in time, or whether this interface could be grown. Other faces, endings or oxygen contents can give very different values."], "substrate": {"formula": "CaMg2N2", "space_group": "P-3m1", "lattice_lengths_A": [3.523, 3.523, 6.041], "face": "(0001)", "cells_in_the_ending": 1, "outer_planes_before_relaxing": "Mg, N at 0.6 Å, Ca at 2.2 Å", "on_the_relaxed_bare_face": "each element's outermost atom lies at a depth of 0.0 Å for Mg, 0.6 Å for N and 2.2 Å for Ca", "hse06_gap_eV": 3.31, "r2scan_rvv10_gap_without_spin_orbit_coupling_eV": 2.78, "spin_orbit_coupling_included": false, "bare_ionisation_energy_eV": 3.78, "bare_electron_affinity_eV": 0.47}, "film": {"formula": "Ca2Sn", "space_group": "Pnma", "lattice_lengths_A": [7.907, 5.04, 9.531], "face": "(001)", "cells_in_the_ending": 1, "outer_planes_before_relaxing": "Ca, Sn at 0.7 Å, Ca at 1.1 Å, Ca at 2.4 Å", "on_the_relaxed_bare_face": "each element's outermost atom lies at a depth of 0.0 Å for Ca and 0.6 Å for Sn", "note": "The lattice lengths are the unstrained crystal's, and the bare levels the strained film's.", "hse06_gap_eV": 0.38, "r2scan_rvv10_gap_without_spin_orbit_coupling_eV": 0.31, "spin_orbit_coupling_included": true, "bare_ionisation_energy_eV": 2.73, "bare_electron_affinity_eV": 2.35}, "fit": "3 cells of Ca₂Sn(001) on 11 of CaMg₂N₂(0001), with [1-10] along [5-4-10], in 118.2 Å² and 255 atoms; the film is strained by +1.7% and −2.8% in the plane and +0.2% along its normal", "values": {"valence_offset_eV": 1.95, "conduction_offset_eV": -0.97, "work_of_separation_J_per_m2": 0.83, "shortest_distance_across_A": 2.39, "interface_dipole_eV": 0.9, "alignment": "straddling (type I), with the lower conduction edge in Ca₂Sn and the higher valence edge in Ca₂Sn"}, "standard_errors": {}, "definitions": {"valence_offset_eV": "The film's valence edge less the substrate's.", "conduction_offset_eV": "The film's conduction edge less the substrate's.", "work_of_separation_J_per_m2": "The energy to part the interface into two relaxed slabs, with the film still strained.", "shortest_distance_across_A": "The shortest distance between an atom of the substrate and one of the film.", "interface_dipole_eV": "How far joining raises the film's levels against the substrate's, from where a common vacuum level puts them."}, "search": ["the learned potential PET-MAD, with D3's dispersion, relaxed 32 placings, and has a work of separation of 1.02 J/m² for this one", "CaMg₂N₂ ends, before relaxing and in one cell of its face, in Mg, N at 0.6 Å, Ca at 2.2 Å", "Ca₂Sn ends, before relaxing and in one cell of its face, in Ca, Sn at 0.7 Å, Ca at 1.1 Å, Ca at 2.4 Å"], "other_endings": [], "bonding": "shortest distance across 2.39 Å (Ca–N, the film's atom first); contacts within 1.17 times their covalent radii and 0.7 Å of both atoms' shortest: Ca–N 5.1 per nm² at 2.39–2.61 Å, Ca–Mg 8.5 per nm² at 2.89–3.15 Å, Sn–Mg 5.1 per nm² at 3.00–3.12 Å", "structure": {"cell_A": [[-1.762, 9.153, 0.0], [-12.331, -3.051, 0.0], [0.0, 0.0, 53.76]], "symbols": "Mg N Ca N Mg Mg N Ca N Mg Mg N Ca N Mg Mg N Ca N Mg Mg N Ca N Mg Mg N Ca N Mg Mg N Ca N Mg Mg N Ca N Mg Mg N Ca N Mg Mg N Ca N Mg Mg N Ca N Mg Mg N Ca N Mg Mg N Ca N Mg Mg N Ca N Mg Mg N Ca N Mg Mg N Ca N Mg Mg N Ca N Mg Mg N Ca N Mg Mg N Ca N Mg Mg N Ca N Mg Mg N Ca N Mg Mg N Ca N Mg Mg N Ca N Mg Mg N Ca N Mg Mg N Ca N Mg Mg N Ca N Mg Mg N Ca N Mg Mg N Ca N Mg Mg N Ca N Mg Mg N Ca N Mg Mg N Ca N Mg Mg N Ca N Mg Mg N Ca N Mg Ca Sn Ca Ca Sn Ca Ca Sn Ca Ca Sn Ca Ca Sn Ca Ca Sn Ca Ca Sn Ca Ca Sn Ca Ca Sn Ca Ca Sn Ca Ca Sn Ca Ca Sn Ca Ca Sn Ca Ca Sn Ca Ca Sn Ca Ca Sn Ca Ca Sn Ca Ca Sn Ca Ca Sn Ca Ca Sn Ca Ca Sn Ca Ca Sn Ca Ca Sn Ca Ca Sn Ca Ca Sn Ca Ca Sn Ca Ca Sn Ca Ca Sn Ca Ca Sn Ca Ca Sn Ca", "substrate_atoms": 165, "positions_from_the_learned_potential_A": [[-8.81, 1.02, 6.55], [-10.57, 2.04, 7.14], [-10.56, 0.0, 8.74], [-8.81, 1.02, 10.37], [-10.57, 2.03, 10.92], [-8.81, 1.02, 12.6], [-10.57, 2.03, 13.16], [-10.57, -0.0, 14.78], [-8.81, 1.02, 16.4], [-10.57, 2.03, 16.95], [-8.8, 1.03, 18.64], [-10.56, 2.05, 19.25], [-10.56, 0.02, 20.78], [-8.95, 1.04, 22.9], [-10.78, 2.17, 23.01], [-10.57, 4.07, 6.55], [-12.33, 5.09, 7.14], [-12.32, 3.06, 8.74], [-10.57, 4.07, 10.37], [-12.33, 5.09, 10.92], [-10.57, 4.07, 12.6], [-12.33, 5.09, 13.16], [-12.33, 3.05, 14.78], [-10.57, 4.07, 16.4], [-12.33, 5.09, 16.95], [-10.57, 4.07, 18.65], [-12.34, 5.07, 19.22], [-12.42, 3.01, 20.75], [-10.57, 4.25, 22.94], [-12.49, 5.32, 23.09], [-5.28, 1.02, 6.55], [-7.05, 2.04, 7.14], [-7.04, 0.0, 8.74], [-5.28, 1.02, 10.37], [-7.05, 2.03, 10.92], [-5.28, 1.02, 12.6], [-7.05, 2.03, 13.16], [-7.05, 0.0, 14.78], [-5.28, 1.02, 16.4], [-7.05, 2.03, 16.95], [-5.28, 1.02, 18.66], [-7.06, 2.04, 19.29], [-7.06, -0.17, 20.74], [-5.22, 0.84, 23.11], [-7.04, 1.8, 23.02], [-7.05, 4.07, 6.55], [-8.81, 5.09, 7.14], [-8.8, 3.06, 8.74], [-7.05, 4.07, 10.37], [-8.81, 5.09, 10.92], [-7.05, 4.07, 12.6], [-8.81, 5.09, 13.16], [-8.81, 3.05, 14.78], [-7.05, 4.07, 16.4], [-8.81, 5.09, 16.95], [-7.04, 4.06, 18.62], [-8.8, 5.04, 19.21], [-8.75, 3.08, 20.83], [-6.9, 3.91, 22.67], [-8.58, 5.2, 23.11], [-8.81, 7.12, 6.55], [-8.81, -1.02, 7.14], [-10.56, 6.11, 8.74], [-8.81, 7.12, 10.37], [-8.81, -1.02, 10.92], [-8.81, 7.12, 12.6], [-8.81, -1.02, 13.16], [-10.57, 6.1, 14.78], [-8.81, 7.12, 16.4], [-8.81, -1.02, 16.95], [-8.82, 7.08, 18.62], [-8.78, -1.0, 19.17], [-10.57, 6.09, 20.86], [-8.8, 7.09, 22.16], [-8.86, -1.15, 23.14], [-1.76, 1.02, 6.55], [-3.52, 2.04, 7.14], [-3.52, 0.0, 8.74], [-1.76, 1.02, 10.37], [-3.52, 2.03, 10.92], [-1.76, 1.02, 12.6], [-3.52, 2.03, 13.16], [-3.52, 0.0, 14.78], [-1.76, 1.02, 16.4], [-3.52, 2.03, 16.95], [-1.78, 1.02, 18.63], [-3.54, 2.02, 19.21], [-3.53, -0.02, 20.89], [-1.74, 1.04, 22.74], [-3.58, 2.22, 23.14], [-3.52, 4.07, 6.55], [-5.28, 5.09, 7.14], [-5.28, 3.06, 8.74], [-3.52, 4.07, 10.37], [-5.28, 5.09, 10.92], [-3.52, 4.07, 12.6], [-5.28, 5.09, 13.16], [-5.28, 3.05, 14.78], [-3.52, 4.07, 16.4], [-5.28, 5.09, 16.95], [-3.51, 4.06, 18.64], [-5.29, 5.08, 19.17], [-5.26, 3.15, 20.79], [-3.52, 4.07, 22.09], [-5.08, 5.17, 23.04], [-5.28, 7.12, 6.55], [-5.28, -1.02, 7.14], [-7.04, 6.11, 8.74], [-5.28, 7.12, 10.37], [-5.28, -1.02, 10.92], [-5.28, 7.12, 12.6], [-5.28, -1.02, 13.16], [-7.05, 6.1, 14.78], [-5.28, 7.12, 16.4], [-5.28, -1.02, 16.95], [-5.28, 7.14, 18.63], [-5.3, -1.01, 19.21], [-7.01, 6.13, 20.74], [-5.26, 7.1, 22.21], [-5.32, -1.3, 23.11], [-10.57, -2.03, 6.55], [-12.33, -1.02, 7.14], [-12.32, -3.05, 8.74], [-10.57, -2.03, 10.37], [-12.33, -1.02, 10.92], [-10.57, -2.03, 12.6], [-12.33, -1.02, 13.16], [0.0, 0.0, 14.78], [-10.57, -2.03, 16.4], [-12.33, -1.02, 16.95], [-10.55, -2.04, 18.66], [-12.34, -1.03, 19.18], [-12.33, -2.92, 20.76], [-10.57, -2.0, 22.07], [-12.08, -0.86, 23.03], [-12.33, 1.02, 6.55], [-1.76, 5.09, 7.14], [-1.75, 3.06, 8.74], [-12.33, 1.02, 10.37], [-1.76, 5.09, 10.92], [-12.33, 1.02, 12.6], [-1.76, 5.09, 13.16], [-1.76, 3.05, 14.78], [-12.33, 1.02, 16.4], [-1.76, 5.09, 16.95], [-12.33, 1.01, 18.64], [-1.75, 5.11, 19.18], [-1.77, 3.06, 20.82], [-12.35, 1.08, 22.22], [-1.82, 4.9, 23.13], [-1.76, 7.12, 6.55], [-3.52, 8.14, 7.14], [-3.52, 6.11, 8.74], [-1.76, 7.12, 10.37], [-3.52, 8.14, 10.92], [-1.76, 7.12, 12.6], [-3.52, 8.14, 13.16], [-3.52, 6.1, 14.78], [-1.76, 7.12, 16.4], [-3.52, 8.14, 16.95], [-1.77, 7.14, 18.62], [-3.52, 8.16, 19.22], [-3.55, 6.07, 20.74], [-1.8, 7.07, 23.08], [-3.62, 8.05, 23.05], [-3.84, 2.04, 47.21], [-2.13, -0.49, 46.56], [-12.72, 0.67, 46.42], [-4.82, -0.28, 44.96], [-3.07, 3.94, 44.68], [-1.5, 1.05, 43.84], [-12.37, 1.56, 42.7], [-4.54, 0.39, 41.89], [-3.32, 3.34, 41.56], [-1.92, 0.02, 40.19], [-0.7, 2.98, 39.86], [-5.2, -1.22, 39.09], [-3.73, 2.34, 37.89], [-3.93, 8.57, 37.12], [-12.78, 0.53, 36.79], [-4.79, -0.21, 35.41], [-3.07, 3.94, 35.09], [-1.51, 1.02, 34.31], [-12.38, 1.53, 33.11], [-4.54, 0.39, 32.34], [-3.32, 3.34, 32.01], [-1.92, 0.02, 30.64], [-0.7, 2.98, 30.31], [-5.2, -1.19, 29.38], [-3.78, 2.39, 28.43], [-2.18, -0.44, 27.57], [-12.75, 0.43, 27.17], [-4.94, 0.35, 25.56], [-3.2, 3.91, 25.68], [-1.51, 1.19, 25.09], [-8.54, 4.07, 47.21], [-6.83, 1.54, 46.56], [-5.09, 5.76, 46.42], [-9.51, 1.75, 44.96], [-7.77, 5.97, 44.68], [-6.2, 3.08, 43.84], [-4.73, 6.64, 42.7], [-9.24, 2.42, 41.89], [-8.02, 5.38, 41.56], [-6.62, 2.05, 40.19], [-5.4, 5.01, 39.86], [-9.9, 0.82, 39.09], [-8.43, 4.37, 37.89], [-6.87, 1.45, 37.12], [-5.15, 5.61, 36.79], [-9.48, 1.82, 35.41], [-7.77, 5.98, 35.09], [-6.21, 3.05, 34.31], [-4.74, 6.61, 33.11], [-9.24, 2.42, 32.34], [-8.02, 5.38, 32.01], [-6.62, 2.05, 30.64], [-5.4, 5.01, 30.31], [-9.93, 0.86, 29.49], [-8.41, 4.4, 28.38], [-7.04, 1.54, 27.58], [-5.02, 5.89, 27.24], [-9.35, 1.17, 25.39], [-7.67, 6.36, 25.79], [-6.47, 3.63, 25.16], [-13.24, 6.11, 47.21], [-11.53, 3.58, 46.56], [-8.02, -1.36, 46.42], [-1.88, 6.84, 44.96], [-10.7, -1.14, 44.68], [-10.9, 5.12, 43.84], [-7.67, -0.48, 42.7], [-1.6, 7.5, 41.89], [-10.95, -1.74, 41.56], [-11.32, 4.09, 40.19], [-10.09, 7.05, 39.86], [-2.26, 5.9, 39.09], [-11.36, -2.74, 37.89], [-11.56, 3.49, 37.12], [-8.09, -1.51, 36.79], [-1.85, 6.91, 35.41], [-10.7, -1.14, 35.09], [-10.9, 5.09, 34.31], [-7.68, -0.51, 33.11], [-1.6, 7.5, 32.34], [-10.95, -1.74, 32.01], [-11.32, 4.09, 30.64], [-10.09, 7.05, 30.31], [-2.2, 5.83, 29.47], [-13.12, 6.25, 28.41], [-11.52, 3.22, 27.62], [-8.11, -1.41, 27.31], [-1.78, 6.91, 25.53], [-10.74, -1.65, 25.6], [-10.52, 4.89, 25.27]], "relaxed_positions_A": [[-8.81, 1.02, 6.55], [-10.57, 2.04, 7.14], [-10.56, 0.0, 8.74], [-8.81, 1.02, 10.37], [-10.57, 2.03, 10.92], [-8.81, 1.02, 12.6], [-10.57, 2.03, 13.16], [-10.57, 0.0, 14.78], [-8.81, 1.02, 16.4], [-10.57, 2.03, 16.95], [-8.8, 1.03, 18.65], [-10.56, 2.05, 19.25], [-10.55, 0.03, 20.8], [-8.95, 1.03, 22.88], [-10.77, 2.17, 23.03], [-10.57, 4.07, 6.55], [-12.33, 5.09, 7.14], [-12.32, 3.06, 8.74], [-10.57, 4.07, 10.37], [-12.33, 5.09, 10.92], [-10.57, 4.07, 12.6], [-12.33, 5.09, 13.16], [-12.33, 3.05, 14.78], [-10.57, 4.07, 16.4], [-12.33, 5.09, 16.95], [-10.57, 4.06, 18.66], [-12.34, 5.06, 19.22], [-12.43, 3.03, 20.8], [-10.57, 4.25, 22.91], [-12.48, 5.33, 23.09], [-5.28, 1.02, 6.55], [-7.05, 2.04, 7.14], [-7.04, 0.0, 8.74], [-5.28, 1.02, 10.37], [-7.05, 2.03, 10.92], [-5.28, 1.02, 12.6], [-7.05, 2.03, 13.16], [-7.05, 0.0, 14.78], [-5.28, 1.02, 16.4], [-7.05, 2.03, 16.95], [-5.28, 1.02, 18.67], [-7.05, 2.04, 19.28], [-7.06, -0.16, 20.77], [-5.22, 0.85, 23.04], [-7.05, 1.8, 23.05], [-7.05, 4.07, 6.55], [-8.81, 5.09, 7.14], [-8.8, 3.06, 8.74], [-7.05, 4.07, 10.37], [-8.81, 5.09, 10.92], [-7.05, 4.07, 12.6], [-8.81, 5.09, 13.16], [-8.81, 3.05, 14.78], [-7.05, 4.07, 16.4], [-8.81, 5.09, 16.95], [-7.05, 4.06, 18.63], [-8.8, 5.04, 19.21], [-8.75, 3.08, 20.88], [-6.91, 3.91, 22.66], [-8.58, 5.2, 23.12], [-8.81, 7.12, 6.55], [-8.81, -1.02, 7.14], [-10.56, 6.11, 8.74], [-8.81, 7.12, 10.37], [-8.81, -1.02, 10.92], [-8.81, 7.12, 12.6], [-8.81, -1.02, 13.16], [-10.57, 6.1, 14.78], [-8.81, 7.12, 16.4], [-8.81, -1.02, 16.95], [-8.82, 7.09, 18.64], [-8.78, -0.99, 19.18], [-10.57, 6.08, 20.88], [-8.8, 7.08, 22.16], [-8.86, -1.15, 23.14], [-1.76, 1.02, 6.55], [-3.52, 2.04, 7.14], [-3.52, 0.0, 8.74], [-1.76, 1.02, 10.37], [-3.52, 2.03, 10.92], [-1.76, 1.02, 12.6], [-3.52, 2.03, 13.16], [-3.52, 0.0, 14.78], [-1.76, 1.02, 16.4], [-3.52, 2.03, 16.95], [-1.78, 1.02, 18.64], [-3.54, 2.02, 19.21], [-3.53, -0.01, 20.93], [-1.74, 1.04, 22.72], [-3.58, 2.23, 23.15], [-3.52, 4.07, 6.55], [-5.28, 5.09, 7.14], [-5.28, 3.06, 8.74], [-3.52, 4.07, 10.37], [-5.28, 5.09, 10.92], [-3.52, 4.07, 12.6], [-5.28, 5.09, 13.16], [-5.28, 3.05, 14.78], [-3.52, 4.07, 16.4], [-5.28, 5.09, 16.95], [-3.51, 4.06, 18.66], [-5.29, 5.08, 19.17], [-5.27, 3.14, 20.81], [-3.52, 4.07, 22.09], [-5.09, 5.16, 23.05], [-5.28, 7.12, 6.55], [-5.28, -1.02, 7.14], [-7.04, 6.11, 8.74], [-5.28, 7.12, 10.37], [-5.28, -1.02, 10.92], [-5.28, 7.12, 12.6], [-5.28, -1.02, 13.16], [-7.05, 6.1, 14.78], [-5.28, 7.12, 16.4], [-5.28, -1.02, 16.95], [-5.28, 7.14, 18.65], [-5.3, -1.01, 19.21], [-7.01, 6.13, 20.76], [-5.27, 7.09, 22.22], [-5.32, -1.3, 23.12], [-10.57, -2.03, 6.55], [-12.33, -1.02, 7.14], [-12.32, -3.05, 8.74], [-10.57, -2.03, 10.37], [-12.33, -1.02, 10.92], [-10.57, -2.03, 12.6], [-12.33, -1.02, 13.16], [0.0, 0.0, 14.78], [-10.57, -2.03, 16.4], [-12.33, -1.02, 16.95], [-10.55, -2.04, 18.68], [-12.34, -1.02, 19.18], [-12.34, -2.93, 20.79], [-10.57, -2.0, 22.06], [-12.08, -0.87, 23.02], [-12.33, 1.02, 6.55], [-1.76, 5.09, 7.14], [-1.75, 3.06, 8.74], [-12.33, 1.02, 10.37], [-1.76, 5.09, 10.92], [-12.33, 1.02, 12.6], [-1.76, 5.09, 13.16], [-1.76, 3.05, 14.78], [-12.33, 1.02, 16.4], [-1.76, 5.09, 16.95], [-12.33, 1.01, 18.66], [-1.75, 5.11, 19.19], [-1.77, 3.06, 20.84], [-12.35, 1.08, 22.23], [-1.82, 4.91, 23.13], [-1.76, 7.12, 6.55], [-3.52, 8.14, 7.14], [-3.52, 6.11, 8.74], [-1.76, 7.12, 10.37], [-3.52, 8.14, 10.92], [-1.76, 7.12, 12.6], [-3.52, 8.14, 13.16], [-3.52, 6.1, 14.78], [-1.76, 7.12, 16.4], [-3.52, 8.14, 16.95], [-1.77, 7.14, 18.63], [-3.52, 8.15, 19.22], [-3.54, 6.07, 20.76], [-1.79, 7.07, 23.03], [-3.62, 8.05, 23.07], [-3.84, 2.03, 47.22], [-2.13, -0.5, 46.58], [-12.71, 0.66, 46.43], [-4.81, -0.29, 44.97], [-3.06, 3.93, 44.69], [-1.5, 1.04, 43.86], [-12.36, 1.55, 42.71], [-4.53, 0.37, 41.9], [-3.31, 3.33, 41.58], [-1.91, 0.01, 40.2], [-0.69, 2.97, 39.87], [-5.19, -1.23, 39.1], [-3.72, 2.33, 37.9], [-3.92, 8.56, 37.13], [-12.78, 0.52, 36.8], [-4.78, -0.22, 35.43], [-3.06, 3.93, 35.1], [-1.5, 1.01, 34.32], [-12.37, 1.52, 33.13], [-4.53, 0.37, 32.35], [-3.31, 3.33, 32.02], [-1.91, 0.01, 30.65], [-0.69, 2.97, 30.32], [-5.19, -1.22, 29.44], [-3.78, 2.4, 28.46], [-2.17, -0.43, 27.56], [-12.74, 0.41, 27.21], [-4.93, 0.34, 25.59], [-3.2, 3.9, 25.66], [-1.51, 1.2, 25.09], [-8.53, 4.06, 47.22], [-6.82, 1.53, 46.58], [-5.08, 5.75, 46.43], [-9.51, 1.74, 44.97], [-7.76, 5.96, 44.69], [-6.19, 3.07, 43.86], [-4.72, 6.63, 42.71], [-9.23, 2.41, 41.9], [-8.01, 5.37, 41.58], [-6.61, 2.04, 40.2], [-5.39, 5.0, 39.87], [-9.89, 0.81, 39.1], [-8.42, 4.36, 37.9], [-6.86, 1.44, 37.13], [-5.14, 5.6, 36.8], [-9.48, 1.81, 35.43], [-7.76, 5.97, 35.1], [-6.2, 3.04, 34.32], [-4.74, 6.6, 33.13], [-9.23, 2.41, 32.35], [-8.01, 5.37, 32.02], [-6.61, 2.04, 30.65], [-5.39, 5.0, 30.32], [-9.92, 0.85, 29.54], [-8.41, 4.41, 28.41], [-7.04, 1.55, 27.58], [-5.0, 5.89, 27.26], [-9.35, 1.16, 25.44], [-7.68, 6.36, 25.79], [-6.45, 3.64, 25.2], [-13.23, 6.09, 47.22], [-11.52, 3.57, 46.58], [-8.02, -1.37, 46.43], [-1.87, 6.83, 44.97], [-10.7, -1.16, 44.69], [-10.89, 5.1, 43.86], [-7.66, -0.49, 42.71], [-1.59, 7.49, 41.9], [-10.94, -1.75, 41.58], [-11.31, 4.08, 40.2], [-10.09, 7.03, 39.87], [-2.26, 5.89, 39.1], [-11.36, -2.76, 37.9], [-11.56, 3.48, 37.13], [-8.08, -1.52, 36.8], [-1.84, 6.9, 35.43], [-10.69, -1.15, 35.1], [-10.9, 5.08, 34.32], [-7.67, -0.52, 33.13], [-1.59, 7.49, 32.35], [-10.94, -1.75, 32.02], [-11.31, 4.08, 30.65], [-10.09, 7.03, 30.32], [-2.2, 5.82, 29.52], [-13.11, 6.25, 28.44], [-11.51, 3.21, 27.62], [-8.12, -1.41, 27.34], [-1.75, 6.93, 25.56], [-10.73, -1.68, 25.58], [-10.52, 4.9, 25.28]], "largest_force_eV_per_A": 0.018}, "run_times": ["structure search with the learned potential PET-MAD and D3 (255 atoms): 305 s on 16 vCPUs (AMD EPYC).", "r²SCAN+rVV10 potentials and edges of a bulk crystal in our DFT code, 2 runs (5 to 12 atoms): 5 to 7 s each on 16 vCPUs (AMD EPYC).", "HSE06 band edges of a bulk crystal in our DFT code, 2 runs (5 to 12 atoms): 5 to 13 s each on 16 vCPUs (AMD EPYC).", "r²SCAN+rVV10 relaxation of a slab in our DFT code (255 atoms): 2,600 s on 16 vCPUs (Intel Xeon).", "r²SCAN+rVV10 single point of a slab in our DFT code, 3 runs (90 to 255 atoms): 79 to 539 s each on 16 vCPUs (Intel Xeon).", "r²SCAN+rVV10 relaxation of a slab in our DFT code, 2 runs (90 to 165 atoms): 121 to 219 s each on 16 vCPUs (Intel Xeon)."]}